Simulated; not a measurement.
{"series": "Adsorption of the hydrides of Si, P, S and Cl on bare rutile TiO₂(110)", "what_changes": "the element", "about": "These values are gathered from the members' own records, and the series may have further members that aren't given here. A pair of members is compared in the methods that have both. The methods disagree on it if two put it in opposite orders, each by more than any stated margin, and it's otherwise too close to tell if one is within that margin. Signs are counted likewise. A percentage is null where the mean size is within the margin. Agreement between methods doesn't show that they're right.", "quantities": [{"quantity": "adsorption energy, in eV", "methods_and_checks": ["Plane-wave PAW DFT, with one adsorbate in a periodic slab's cell. A learned potential proposed the poses, r²SCAN+rVV10 relaxed the best, and the other functionals took its lowest structure, which they relaxed again on metals and left as it was elsewhere, so another form may be lower in them. Each value is for the lowest structure found in which the adsorbate stays whole, counted from the clean slab and the free adsorbate, and is negative for binding. A member that reacted in every start, or in effect in its lowest structure, is missing. Reactions weren't searched for and no barrier was calculated, so a member with no remark on a lower product may be only metastable too. Members can also differ in their cell, as each one's coverage shows, and unlike surfaces in their slab's thickness and in how fully they're ended."], "members": [{"member": "SiH4", "note": "0.9 per nm²; H partly bonded to the surface's Ti at 2.39 Å; the search also met a lower product of a reaction, at -1.47 eV in r²SCAN+rVV10; that product may have a partly filled band, so its energy may depend more than usual on the coverage; its class is unchecked against measurements; its own record has a doubt", "r²SCAN+rVV10": -0.48, "rev-vdW-DF2": -0.4, "RPBE-D3": -0.44, "HSE06-D3": -0.57, "ωB97M-V": -0.51}, {"member": "H2S", "note": "0.9 per nm²; S bonded to the surface's Ti at 2.71 Å, hydrogen-bonded; its class is unchecked against measurements", "r²SCAN+rVV10": -0.82, "rev-vdW-DF2": -0.73, "RPBE-D3": -0.68, "HSE06-D3": -0.9, "ωB97M-V": -0.79}], "agreement": {"margin": 0.05, "all methods": {"on_each_member's_sign": {"agree": 2, "disagree": 0}, "on_each_pair's_order": {"agree": 1, "disagree": 0}}, "rev-vdW-DF2 against r²SCAN+rVV10": {"on_each_member's_sign": {"agree": 2, "disagree": 0}, "on_each_pair's_order": {"agree": 1, "disagree": 0}, "mean_difference": 0.085, "mean_absolute_difference_as_percent_of_the_mean_size": 13.1, "mean_absolute_difference_in_changes_between_members_as_percent_of_their_mean_size": 2.9}, "RPBE-D3 against r²SCAN+rVV10": {"on_each_member's_sign": {"agree": 2, "disagree": 0}, "on_each_pair's_order": {"agree": 1, "disagree": 0}, "mean_difference": 0.09, "mean_absolute_difference_as_percent_of_the_mean_size": 13.8, "mean_absolute_difference_in_changes_between_members_as_percent_of_their_mean_size": 29.4}, "HSE06-D3 against r²SCAN+rVV10": {"on_each_member's_sign": {"agree": 2, "disagree": 0}, "on_each_pair's_order": {"agree": 1, "disagree": 0}, "mean_difference": -0.085, "mean_absolute_difference_as_percent_of_the_mean_size": 13.1, "mean_absolute_difference_in_changes_between_members_as_percent_of_their_mean_size": 2.9}, "ωB97M-V against r²SCAN+rVV10": {"on_each_member's_sign": {"agree": 2, "disagree": 0}, "on_each_pair's_order": {"agree": 1, "disagree": 0}, "mean_difference": 0.0, "mean_absolute_difference_as_percent_of_the_mean_size": 4.6, "mean_absolute_difference_in_changes_between_members_as_percent_of_their_mean_size": 17.6}}}]}